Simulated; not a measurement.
{"formula": "YNi3B", "space_group": "Imma", "property": "Bader charges", "method": {"name": "r²SCAN, with Bader's analysis of the density", "program": "our DFT code", "known_error": "In our tests on over 100 crystals, our DFT code's and VASP's mean charges of an element differed by 0.01 e in the median, and by about 0.3 e at most, in perchlorates, where our DFT code's match a calculation with all the electrons."}, "notes": ["Sites are numbered by element in the order of the structure's list, and are given only where an element's atoms differ by 0.05 e or more.", "A Bader charge is not an oxidation state: in a salt it's usually smaller, and in an alloy it also counts how the atoms share the space.", "Our own script averages the atoms' charges, and gives any maximum of the density on a bond between two like atoms of a non-metal or metalloid to those atoms.", "Electrons between the atoms, as in an electride, count as an atom's unless the density has a maximum there."], "values": {"mean_charges_e": {"Y": 1.75, "Ni": -0.45, "B": -0.42}, "charges_of_unlike_sites_e": {"Ni1": -0.4, "Ni2": -0.47}, "mean_basin_volumes_Å3": {"Y": 15.2, "Ni": 14.5, "B": 8.6}}, "structure": {"cell": {"a": 4.819, "b": 6.921, "c": 8.085}, "sites": [["Y", "4e", 0, 0.25, 0.4341], ["Ni", "4a", 0, 0, 0], ["Ni", "8g", 0.25, 0.5687, 0.25], ["B", "4e", 0, 0.25, 0.8705]], "relaxed_in": "r²SCAN", "starting_structure": "a guess, made by putting other elements into another crystal's structure, and relaxing or resizing it with learned potentials"}, "ground_state": {"method": "r²SCAN", "program": "our DFT code", "energy_above_hull_meV_per_atom": 30, "magnetic_order": "none"}, "run_times": {"this_property": ["Our DFT code, r²SCAN single point with Bader charges (10 atoms, 600 k-points): 48 s on 4 vCPUs (AMD EPYC)."]}}